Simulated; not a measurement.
{"material": "amorphous Ge₂₀Si₉S₇₁", "family": "chalcogenide glasses", "design": {"Ge": 20, "As": 0, "Sb": 0, "Si": 9, "Ga": 0, "chalcogens": {"S": 100}}, "nominal_atomic_percent": {"Ge": 20, "Si": 9, "S": 71.0}, "method": "One small cell of this glass, which a learned potential quenched from the melt. r²SCAN-D3 in the DFT code relaxed the atoms without spin, in a cell whose volume the potential had set, and HSE06 was run on the result. A gap lies between a cell's highest filled and lowest empty levels at Γ. The gap without tail states leaves about four orbitals per hundred atoms out of each band. The formation energy is from the elements' crystals, with no correction. The quench is many orders of magnitude faster than any real melt's, and the glass has no hydrogen or pores, so a deposited film may be denser or lighter. This composition may crystallise or unmix when it is really melted. In tests r²SCAN-D3 lowered the potential's resting cells by 20 to 75 meV/atom, so the potential's structures are approximate.", "check_against_measurements": "None of these values has been checked against measurements.", "atoms_in_the_cell": {"Ge": 16, "S": 57, "Si": 7}, "shows_crystalline_order": false, "formation_energy_ev_per_atom": -0.319, "r2scan_gap_ev": 1.119, "r2scan_gap_without_tail_states_ev": 2.335, "hse06_gap_ev": 1.797, "hse06_gap_without_tail_states_ev": 3.074, "relaxation": {"converged": true, "steps": 37, "energy_change_ev": -2.071, "largest_force_left_ev_per_angstrom": 0.056}, "structure_from_the_learned_potential": {"cubic_cell_side_angstrom": 13.634, "positions_angstrom": {"Ge": [[4.137, 4.835, 2.669], [12.738, 1.935, 9.787], [10.05, 5.628, 3.956], [10.8, 8.93, 12.982], [8.526, 8.121, 5.902], [8.493, 10.17, 11.664], [8.505, 13.42, 12.702], [3.118, 12.176, 8.311], [1.343, 9.355, 4.382], [4.103, 3.13, 6.618], [0.852, 12.245, 2.351], [8.062, 7.757, 9.254], [1.326, 9.256, 7.779], [5.299, 1.098, 4.759], [5.918, 0.131, 1.487], [5.878, 5.777, 5.7]], "S": [[7.56, 12.132, 11.156], [13.42, 11.987, 11.989], [9.409, 3.508, 3.668], [1.366, 0.783, 2.171], [3.672, 3.099, 1.331], [6.375, 6.341, 8.858], [5.13, 12.507, 5.127], [3.263, 2.052, 4.828], [7.165, 5.083, 7.45], [0.77, 8.144, 2.585], [11.917, 2.967, 11.564], [9.142, 5.175, 10.936], [10.967, 0.666, 9.413], [3.215, 10.323, 7.113], [9.349, 9.663, 4.481], [9.92, 6.538, 9.637], [0.938, 0.874, 10.383], [10.141, 8.552, 2.965], [8.49, 1.865, 11.83], [5.361, 1.117, 13.133], [3.982, 6.798, 1.577], [8.893, 6.958, 2.593], [11.897, 2.396, 1.293], [13.578, 10.761, 8.787], [6.573, 1.634, 3.021], [7.001, 8.692, 10.949], [7.914, 12.79, 1.097], [6.164, 2.258, 6.452], [13.592, 8.85, 6.022], [8.616, 9.307, 7.774], [13.581, 2.92, 7.996], [6.358, 7.921, 5.352], [1.813, 7.533, 8.835], [9.086, 6.114, 12.741], [6.161, 12.184, 6.874], [10.599, 9.814, 10.937], [3.3, 8.319, 4.663], [11.029, 6.694, 13.083], [3.863, 5.355, 6.549], [1.583, 11.567, 4.344], [2.901, 11.611, 10.466], [12.169, 5.294, 3.331], [12.288, 12.617, 2.309], [10.734, 13.344, 12.752], [12.334, 9.685, 0.799], [4.373, 12.548, 2.211], [0.917, 9.001, 11.736], [5.175, 13.076, 8.418], [2.172, 5.108, 3.711], [6.104, 4.678, 3.752], [1.762, 13.559, 7.163], [9.916, 6.361, 6.054], [3.422, 2.611, 8.704], [5.284, 3.071, 0.047], [8.863, 9.691, 0.162], [1.89, 10.982, 0.834], [12.473, 1.867, 4.435]], "Si": [[12.921, 1.009, 2.537], [2.533, 7.101, 3.112], [1.578, 1.593, 8.485], [10.509, 1.351, 11.409], [11.479, 3.273, 3.185], [0.935, 10.828, 10.628], [0.275, 10.365, 13.231]]}}, "structure_relaxed_by_dft": {"cubic_cell_side_angstrom": 13.634, "positions_angstrom": {"Ge": [[4.539, 5.14, 2.406], [12.568, 1.539, 9.966], [10.918, 6.272, 4.239], [10.758, 8.925, 13.18], [8.356, 8.341, 6.013], [8.184, 9.641, 12.013], [8.154, 12.971, 12.796], [2.892, 11.912, 8.118], [1.165, 9.272, 3.967], [3.851, 3.354, 6.759], [0.771, 12.441, 2.102], [7.996, 7.458, 9.361], [1.275, 8.86, 7.579], [4.717, 1.47, 4.702], [5.833, 13.586, 1.768], [5.954, 5.742, 5.696]], "S": [[6.939, 11.466, 11.705], [13.149, 11.837, 11.536], [10.159, 4.475, 3.129], [1.815, 0.743, 2.536], [3.781, 3.606, 0.913], [6.531, 5.848, 8.835], [4.139, 12.776, 4.719], [2.799, 2.52, 4.948], [7.369, 4.876, 7.246], [0.902, 8.05, 2.084], [11.602, 2.327, 11.817], [9.812, 5.089, 10.943], [10.891, 0.156, 9.467], [2.947, 10.214, 6.77], [8.787, 9.963, 4.532], [10.05, 6.589, 9.595], [1.003, 0.92, 10.55], [10.792, 9.637, 4.255], [8.144, 1.255, 11.642], [4.722, 0.632, 13.565], [4.562, 7.13, 1.349], [10.941, 8.083, 2.92], [13.203, 3.398, 1.62], [13.421, 10.31, 8.545], [6.201, 1.646, 3.103], [6.872, 8.055, 11.185], [7.87, 12.875, 1.373], [5.787, 2.218, 6.451], [0.119, 8.349, 5.666], [8.302, 9.248, 8.059], [13.201, 2.585, 8.101], [6.23, 7.924, 5.453], [1.837, 7.276, 8.779], [9.65, 5.889, 12.837], [5.647, 12.043, 6.142], [10.231, 9.669, 11.141], [3.372, 8.967, 4.004], [11.437, 6.781, 13.324], [3.958, 5.558, 6.662], [0.415, 11.361, 4.01], [2.765, 11.374, 10.247], [12.905, 5.357, 4.683], [12.502, 13.45, 1.538], [10.338, 12.747, 12.786], [12.221, 10.101, 0.755], [4.653, 11.968, 2.932], [0.944, 8.954, 11.811], [4.999, 12.825, 7.873], [2.618, 5.47, 3.424], [6.327, 4.732, 3.702], [1.552, 13.511, 7.223], [9.976, 6.807, 6.176], [3.055, 2.868, 8.767], [5.239, 2.618, 13.474], [8.753, 9.224, 0.49], [1.815, 11.279, 0.554], [12.475, 1.877, 4.381]], "Si": [[13.425, 1.481, 2.504], [2.869, 7.43, 2.62], [1.395, 1.539, 8.56], [10.226, 0.74, 11.416], [12.165, 3.78, 3.466], [0.77, 10.557, 10.372], [0.165, 10.503, 13.034]]}}, "run_times": ["a learned potential's quench at 0.5 K/ps in LAMMPS, 4 melts to a run, 4 runs (400 atoms): 6,517 to 7,037 s each on 4 vCPUs (AMD EPYC).", "a learned potential's quench of 6 small cells in LAMMPS (80 atoms): 290 s on 4 vCPUs (AMD EPYC).", "r²SCAN-D3 relaxation, 6 runs (79 to 82 atoms): 73 to 349 s each on 16 vCPUs (AMD EPYC, Intel Xeon).", "r²SCAN-D3 single point, 6 runs (79 to 82 atoms): 10 to 14 s each on 16 vCPUs (AMD EPYC).", "HSE06 single point (80 atoms): 345 s on 16 vCPUs (AMD EPYC).", "HSE06 single point, 5 runs (79 to 82 atoms): 28 to 53 s each on 16 vCPUs (AMD EPYC, Intel Xeon)."]}